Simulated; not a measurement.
{"material": "R3m GeTe(11-20) on R-3m LaSb₅O₁₂(10-14)", "family": "junctions of semiconductors and insulators", "design": {"substrate": "LaSb5O12", "film": "GeTe", "fit": 1}, "method": "One abrupt interface between two stoichiometric slabs in vacuum, at 0 K, with the film strained to the substrate. Indices are on the axes of each space group's standard setting. Each crystal was relaxed beforehand in r²SCAN+rVV10 in VASP. The learned potential PET-MAD ranked its faces and endings, and with D3 chose the arrangement, and but for magnetic metals and some other magnets set the film's thinning and inner displacements and each slab's far face, which DFT holds as they are. r²SCAN+rVV10 in our DFT code (PAW, 480 eV, dipole correction) relaxed up to 6 Å on each side of the interface, and the same atoms of each slab alone, for up to three pairs of endings. The values are those of the pair with the highest work of separation less the cost of its two cuts, which is the potential's less what the bare slabs gain in DFT. Band edges are those of the unstrained bulk crystals in HSE06, plus any spin–orbit shift, lined up by the atoms' potentials in each slab's middle, and followed to the interface along any field there. The spin–orbit shifts of GeTe are HSE06's own, on that build. They're how far the whole zone's edges move, against the mean potential, when the coupling is turned on. The spin–orbit shifts of LaSb₅O₁₂ are from r²SCAN in VASP.", "check_against_measurements": {"summary": "The valence offsets were compared with published measurements on 103 pairs, whatever face was measured, and the conduction offsets on 40, many of them derived from measured gaps. They were 0.91 and 0.93 eV off (root mean square). Half of the valence offsets were within 0.38 eV, but 19 missed by over 1 eV, and the worst by 3.9 eV. Sorted afterwards, those with a face that is said to be made neutral by a partly filled plane, or with a warning of a field, did no better than predicting no change, and those with a gap of over 6 eV were about 1.2 eV off. The work and the dipole are unchecked. About a fifth of the library was added after this comparison: most of its magnets, ordered alloys and semimetals, every crystal of over 24 atoms, and those with Pr, Nd or a noble gas.", "properties": {"valence offset": {"bar": "missed, with a mean error in a change of 0.92 eV, against a bar of 0.35 and 1.76 for predicting no change", "least_change_taken_as_resolved": "0.95 eV"}, "conduction offset": {"bar": "missed, with a mean error in a change of 0.70 eV, against a bar of 0.35 and 1.42 for predicting no change", "least_change_taken_as_resolved": "0.95 eV"}}}, "known_limit": "Our DFT code often warns that a k-mesh, which is shifted off Γ, lacks the crystal's symmetry. For 107 bulk crystals with that warning, the HSE06 gaps were within 0.1 eV of VASP's. Its effect on the slabs is untested.", "warnings": ["Nothing tests how far the two crystals would react in time, or whether this interface could be grown. Other faces, endings or oxygen contents can give very different values."], "caution": "Some of these results are doubtful; see the notes after them.", "substrate": {"formula": "LaSb5O12", "space_group": "R-3m", "lattice_lengths_A": [7.285, 7.285, 16.403], "face": "(10-14)", "cells_in_the_ending": 1, "outer_planes_before_relaxing": "O, Sb at 0.7 Å, SbO₃ at 1.2 Å, LaSbO₄ at 2.5 Å (the cut goes through a plane of O₃, and leaves it partly filled, with O)", "on_the_relaxed_bare_face": "each element's outermost atom lies at a depth of 0.0 Å for O, 1.1 Å for Sb and 2.7 Å for La", "hse06_gap_eV": 4.7, "r2scan_rvv10_gap_without_spin_orbit_coupling_eV": 3.91, "spin_orbit_coupling_included": true, "bare_ionisation_energy_eV": 8.58, "bare_electron_affinity_eV": 3.87}, "film": {"formula": "GeTe", "space_group": "R3m", "lattice_lengths_A": [4.177, 4.177, 10.751], "face": "(11-20)", "cells_in_the_ending": 1, "outer_planes_before_relaxing": "GeTe, GeTe at 2.1 Å", "on_the_relaxed_bare_face": "each element's outermost atom lies at a depth of 0.0 Å for Te and 0.3 Å for Ge", "note": "The lattice lengths are the unstrained crystal's, and the bare levels the strained film's.", "hse06_gap_eV": 0.6, "r2scan_rvv10_gap_without_spin_orbit_coupling_eV": 0.55, "spin_orbit_coupling_included": true, "bare_ionisation_energy_eV": 4.59, "bare_electron_affinity_eV": 3.99}, "fit": "3 cells of GeTe(11-20) on 1 of LaSb₅O₁₂(10-14), with [1-102] along [1-210], in 73.1 Å² and 174 atoms; the film is strained by −1.4% and −4.7% in the plane and +2.2% along its normal", "values": {"valence_offset_eV": 3.5, "conduction_offset_eV": -0.61, "work_of_separation_J_per_m2": 0.76, "shortest_distance_across_A": 1.79, "interface_dipole_eV": -0.49, "alignment": "straddling (type I), with the lower conduction edge in GeTe and the higher valence edge in GeTe"}, "standard_errors": {}, "definitions": {"valence_offset_eV": "The film's valence edge less the substrate's.", "conduction_offset_eV": "The film's conduction edge less the substrate's.", "work_of_separation_J_per_m2": "The energy to part the interface into two relaxed slabs, with the film still strained.", "shortest_distance_across_A": "The shortest distance between an atom of the substrate and one of the film.", "interface_dipole_eV": "How far joining raises the film's levels against the substrate's, from where a common vacuum level puts them."}, "search": ["the learned potential PET-MAD, with D3's dispersion, relaxed 32 placings, and has a work of separation of 0.93 J/m² for this one", "LaSb₅O₁₂ ends, before relaxing and in one cell of its face, in O, Sb at 0.7 Å, SbO₃ at 1.2 Å, LaSbO₄ at 2.5 Å (the cut goes through a plane of O₃, and leaves it partly filled, with O)", "GeTe ends, before relaxing and in one cell of its face, in GeTe, GeTe at 2.1 Å"], "other_endings": [], "bonding": "shortest distance across 1.79 Å (Ge–O, the film's atom first); contacts within 1.17 times their covalent radii and 0.7 Å of both atoms' shortest: Ge–O 4.1 per nm² at 1.79–2.03 Å", "structure": {"cell_A": [[7.285, 0.0, 0.0], [0.0, 10.033, 0.0], [0.0, 0.0, 60.48]], "symbols": "O Sb Sb O O O O O La Sb O O O O O O Sb Sb Sb Sb O O O O O O La Sb O O O O O O Sb Sb Sb Sb O O O O O O La Sb O O O O O O Sb Sb Sb Sb O O O O O O La Sb O O O O O O Sb Sb Sb Sb O O O O O O La Sb O O O O O O Sb Sb Sb Sb O O O O O O La Sb O O O O O Sb Sb O Ge Te Ge Te Ge Te Ge Te Ge Te Ge Te Ge Te Ge Te Ge Te Ge Te Ge Te Ge Te Ge Te Ge Te Ge Te Ge Te Ge Te Ge Te Ge Te Ge Te Ge Te Ge Te Ge Te Ge Te Ge Te Ge Te Ge Te Ge Te Ge Te Ge Te Ge Te Ge Te Ge Te", "substrate_atoms": 108, "positions_from_the_learned_potential_A": [[6.77, 6.85, 7.59], [1.39, 6.34, 7.87], [0.01, 2.06, 8.56], [0.04, 0.13, 8.49], [1.69, 7.93, 8.92], [6.15, 7.58, 8.67], [1.46, 2.24, 9.86], [5.78, 2.18, 9.82], [3.76, 3.84, 10.07], [0.1, 8.7, 9.79], [5.61, 5.07, 9.86], [1.35, 5.14, 9.46], [3.63, 1.2, 10.82], [5.93, 9.45, 10.96], [1.36, 9.51, 11.1], [0.04, 7.25, 11.17], [7.19, 5.26, 10.97], [5.44, 1.25, 11.56], [1.82, 1.32, 11.6], [3.64, 7.37, 11.96], [3.58, 5.37, 11.96], [4.99, 3.12, 12.15], [2.27, 3.16, 12.15], [7.26, 1.45, 12.31], [5.09, 7.43, 13.3], [2.22, 7.48, 13.32], [0.01, 8.92, 13.28], [3.64, 3.92, 13.35], [2.19, 0.46, 13.35], [5.05, 0.38, 13.29], [0.0, 6.42, 14.3], [2.27, 4.72, 14.5], [5.01, 4.72, 14.5], [3.64, 2.5, 14.7], [3.64, 0.52, 14.7], [1.82, 6.57, 15.04], [5.46, 6.57, 15.04], [0.0, 2.58, 15.39], [0.0, 0.6, 15.39], [1.37, 8.41, 15.59], [5.91, 8.41, 15.59], [3.64, 6.71, 15.79], [1.44, 2.69, 16.74], [5.85, 2.69, 16.74], [3.64, 4.2, 16.76], [-0.0, 9.21, 16.76], [5.85, 5.7, 16.78], [1.44, 5.7, 16.78], [3.64, 1.68, 17.73], [5.91, 10.01, 17.94], [1.37, 10.01, 17.94], [-0.0, 7.79, 18.14], [-0.0, 5.81, 18.14], [5.46, 1.82, 18.48], [1.82, 1.82, 18.48], [3.64, 7.87, 18.82], [3.64, 5.89, 18.82], [5.01, 3.67, 19.03], [2.27, 3.67, 19.03], [0.0, 1.97, 19.23], [5.08, 7.98, 20.18], [2.2, 7.98, 20.18], [-0.0, 9.49, 20.2], [3.64, 4.47, 20.2], [2.2, 0.96, 20.22], [5.08, 0.96, 20.22], [-0.0, 6.97, 21.17], [2.27, 5.27, 21.38], [5.01, 5.27, 21.38], [3.64, 3.05, 21.58], [3.64, 1.07, 21.58], [1.82, 7.11, 21.92], [5.46, 7.11, 21.92], [-0.0, 3.13, 22.26], [0.0, 1.15, 22.26], [1.37, 8.96, 22.47], [5.91, 8.96, 22.47], [3.64, 7.26, 22.67], [1.45, 3.24, 23.62], [5.85, 3.23, 23.65], [3.65, 4.75, 23.64], [7.28, 9.76, 23.62], [5.85, 6.23, 23.67], [1.45, 6.22, 23.66], [3.65, 2.19, 24.66], [5.95, 0.5, 24.85], [1.38, 0.52, 24.81], [0.02, 8.31, 25.02], [0.01, 6.32, 25.0], [5.49, 2.35, 25.38], [1.81, 2.38, 25.36], [3.66, 8.45, 26.03], [3.61, 6.47, 25.88], [4.98, 4.18, 25.94], [2.27, 4.21, 25.93], [0.01, 2.49, 26.13], [5.24, 8.5, 27.4], [2.14, 8.68, 27.2], [0.22, 9.85, 26.93], [3.64, 4.99, 27.16], [2.14, 1.5, 27.13], [5.13, 1.49, 27.15], [2.28, 5.63, 28.43], [5.1, 5.64, 28.26], [3.48, 3.42, 28.58], [3.64, 1.4, 28.39], [5.81, 7.31, 28.91], [4.34, 7.87, 30.1], [3.38, 6.59, 52.6], [6.02, 4.79, 52.89], [7.1, 6.49, 50.97], [4.8, 8.15, 50.74], [3.3, 6.51, 48.46], [5.98, 4.78, 48.56], [6.95, 6.37, 46.47], [4.78, 8.13, 46.48], [3.31, 6.37, 44.34], [5.99, 4.79, 44.34], [6.95, 6.37, 42.21], [4.78, 8.13, 42.21], [3.31, 6.37, 40.07], [5.99, 4.79, 40.07], [6.95, 6.37, 37.94], [4.78, 8.13, 37.94], [3.26, 6.45, 35.78], [5.94, 4.81, 35.91], [7.07, 6.56, 33.26], [4.68, 8.21, 33.62], [3.59, 6.76, 31.35], [5.94, 4.81, 31.51], [0.96, 3.24, 52.6], [3.6, 1.45, 52.89], [4.67, 3.14, 50.97], [2.37, 4.81, 50.74], [0.87, 3.16, 48.46], [3.56, 1.44, 48.56], [4.52, 3.03, 46.47], [2.35, 4.79, 46.48], [0.88, 3.03, 44.34], [3.57, 1.44, 44.34], [4.52, 3.03, 42.21], [2.35, 4.79, 42.21], [0.88, 3.03, 40.07], [3.57, 1.44, 40.07], [4.52, 3.03, 37.94], [2.35, 4.79, 37.94], [0.91, 3.25, 35.72], [3.5, 1.44, 35.93], [4.58, 3.37, 33.53], [2.24, 4.87, 33.78], [2.25, 4.43, 29.76], [3.32, 1.62, 31.82], [5.81, 9.93, 52.6], [1.17, 8.14, 52.89], [2.24, 9.83, 50.97], [7.23, 1.46, 50.74], [5.73, 9.85, 48.46], [1.13, 8.13, 48.56], [2.1, 9.72, 46.47], [7.21, 1.44, 46.48], [5.74, 9.72, 44.34], [1.14, 8.13, 44.34], [2.1, 9.72, 42.21], [7.21, 1.44, 42.21], [5.74, 9.72, 40.07], [1.14, 8.13, 40.07], [2.1, 9.72, 37.94], [7.21, 1.44, 37.94], [5.8, 9.96, 35.77], [1.07, 8.12, 35.92], [2.01, 9.83, 33.55], [7.05, 1.49, 33.71], [5.58, 0.04, 31.79], [1.09, 8.29, 31.45]], "relaxed_positions_A": [[6.77, 6.85, 7.59], [1.39, 6.34, 7.87], [0.01, 2.06, 8.56], [0.04, 0.13, 8.49], [1.69, 7.93, 8.92], [6.15, 7.58, 8.67], [1.46, 2.24, 9.86], [5.78, 2.18, 9.82], [3.76, 3.84, 10.07], [0.1, 8.7, 9.79], [5.61, 5.07, 9.86], [1.35, 5.14, 9.46], [3.63, 1.2, 10.82], [5.93, 9.45, 10.96], [1.36, 9.51, 11.1], [0.04, 7.25, 11.17], [7.19, 5.26, 10.97], [5.44, 1.25, 11.56], [1.82, 1.32, 11.6], [3.64, 7.37, 11.96], [3.58, 5.37, 11.96], [4.99, 3.12, 12.15], [2.27, 3.16, 12.15], [7.26, 1.45, 12.31], [5.09, 7.43, 13.3], [2.22, 7.48, 13.32], [0.01, 8.92, 13.28], [3.64, 3.92, 13.35], [2.19, 0.46, 13.35], [5.05, 0.38, 13.29], [0.0, 6.42, 14.3], [2.27, 4.72, 14.5], [5.01, 4.72, 14.5], [3.64, 2.5, 14.7], [3.64, 0.52, 14.7], [1.82, 6.57, 15.04], [5.46, 6.57, 15.04], [0.0, 2.58, 15.39], [0.0, 0.6, 15.39], [1.37, 8.41, 15.59], [5.91, 8.41, 15.59], [3.64, 6.71, 15.79], [1.44, 2.69, 16.74], [5.85, 2.69, 16.74], [3.64, 4.2, 16.76], [0.0, 9.21, 16.76], [5.85, 5.7, 16.78], [1.44, 5.7, 16.78], [3.64, 1.68, 17.73], [5.91, 10.01, 17.94], [1.37, 10.01, 17.94], [0.0, 7.79, 18.14], [0.0, 5.81, 18.14], [5.46, 1.82, 18.48], [1.82, 1.82, 18.48], [3.64, 7.87, 18.82], [3.64, 5.89, 18.82], [5.01, 3.67, 19.03], [2.27, 3.67, 19.03], [0.0, 1.97, 19.23], [5.08, 7.98, 20.18], [2.2, 7.98, 20.18], [0.0, 9.49, 20.2], [3.64, 4.47, 20.2], [2.2, 0.96, 20.22], [5.08, 0.96, 20.22], [0.0, 6.97, 21.17], [2.27, 5.27, 21.38], [5.01, 5.27, 21.38], [3.64, 3.05, 21.58], [3.64, 1.07, 21.58], [1.82, 7.11, 21.92], [5.46, 7.11, 21.92], [0.0, 3.13, 22.26], [0.0, 1.15, 22.26], [1.37, 8.96, 22.47], [5.91, 8.96, 22.47], [3.64, 7.26, 22.67], [1.45, 3.24, 23.61], [5.85, 3.23, 23.63], [3.65, 4.76, 23.67], [7.28, 9.77, 23.62], [5.85, 6.24, 23.66], [1.44, 6.23, 23.65], [3.65, 2.19, 24.65], [5.95, 0.52, 24.83], [1.38, 0.54, 24.79], [0.01, 8.32, 25.0], [0.01, 6.34, 25.0], [5.48, 2.37, 25.38], [1.82, 2.4, 25.36], [3.65, 8.48, 26.02], [3.59, 6.49, 25.84], [4.96, 4.19, 25.9], [2.29, 4.22, 25.9], [0.01, 2.52, 26.1], [5.24, 8.52, 27.36], [2.11, 8.7, 27.17], [0.2, 9.88, 26.93], [3.64, 5.02, 27.13], [2.15, 1.53, 27.12], [5.13, 1.52, 27.14], [2.27, 5.68, 28.39], [5.14, 5.68, 28.16], [3.51, 3.48, 28.56], [3.64, 1.47, 28.4], [5.79, 7.33, 28.91], [4.29, 7.88, 30.01], [3.41, 6.58, 52.51], [6.05, 4.79, 52.8], [7.12, 6.48, 50.88], [4.83, 8.15, 50.65], [3.33, 6.5, 48.37], [6.01, 4.78, 48.47], [6.97, 6.37, 46.38], [4.8, 8.13, 46.39], [3.33, 6.37, 44.25], [6.02, 4.78, 44.25], [6.97, 6.37, 42.11], [4.8, 8.13, 42.12], [3.33, 6.37, 39.98], [6.02, 4.78, 39.98], [6.97, 6.37, 37.85], [4.8, 8.13, 37.85], [3.26, 6.47, 35.71], [5.98, 4.83, 35.77], [7.07, 6.54, 33.2], [4.69, 8.21, 33.5], [3.55, 6.78, 31.28], [5.96, 4.85, 31.42], [0.98, 3.24, 52.51], [3.62, 1.44, 52.8], [4.69, 3.14, 50.88], [2.4, 4.8, 50.65], [0.9, 3.16, 48.37], [3.58, 1.43, 48.47], [4.55, 3.02, 46.38], [2.37, 4.78, 46.39], [0.9, 3.02, 44.25], [3.59, 1.44, 44.25], [4.55, 3.02, 42.11], [2.37, 4.78, 42.12], [0.9, 3.02, 39.98], [3.59, 1.44, 39.98], [4.55, 3.02, 37.85], [2.37, 4.78, 37.85], [0.96, 3.28, 35.67], [3.54, 1.46, 35.79], [4.61, 3.41, 33.47], [2.26, 4.9, 33.7], [2.32, 4.57, 29.79], [3.35, 1.64, 31.8], [5.84, 9.93, 52.51], [1.19, 8.13, 52.8], [2.26, 9.83, 50.88], [7.25, 1.46, 50.65], [5.75, 9.85, 48.37], [1.15, 8.12, 48.47], [2.12, 9.71, 46.38], [7.23, 1.44, 46.39], [5.76, 9.71, 44.25], [1.16, 8.13, 44.25], [2.12, 9.71, 42.11], [7.23, 1.44, 42.12], [5.76, 9.71, 39.98], [1.16, 8.13, 39.98], [2.12, 9.71, 37.85], [7.23, 1.44, 37.85], [5.82, 9.99, 35.71], [1.08, 8.11, 35.81], [2.01, 9.82, 33.5], [7.05, 1.51, 33.59], [5.6, 0.08, 31.7], [1.11, 8.28, 31.43]], "largest_force_eV_per_A": 0.019}, "notes_on_the_results": {"warnings": ["LaSb₅O₁₂'s bare levels, and so the dipole, are those of its partly filled plane, and may be far from a real surface's. So may the line-up, where the crystals hardly bond.", "The joined cell has next to no gap in r²SCAN, so the offsets depend on how the states there are filled.", "The joined cell has rearranged, moving an atom of Ge in GeTe by 2.7 Å, and another search could end elsewhere.", "The crystals have begun to react or mix, and the values include that. These atoms have lost at least half of their shortest bonds to their own crystal, and are bonded to the other: 1 Ge of GeTe (from Te to O).", "Alone, the slab of LaSb₅O₁₂ has rearranged, moving an atom of Sb by 1.8 Å. Its bare levels are that slab's, and the work is measured against it.", "The comparison with measurements had no search of the whole zone, and took every spin–orbit shift from r²SCAN, so it doesn't test how the edges of GeTe are found here."]}, "run_times": ["structure search with the learned potential PET-MAD and D3 (174 atoms): 534 s on 16 vCPUs (AMD EPYC).", "r²SCAN+rVV10 potentials and edges of a bulk crystal in our DFT code, 2 runs (2 to 18 atoms): 7 to 11 s each on 16 vCPUs (AMD EPYC).", "HSE06 band edges of a bulk crystal in our DFT code, 2 runs (2 to 18 atoms): 11 to 17 s each on 16 vCPUs (AMD EPYC).", "r²SCAN+rVV10 relaxation of a slab in our DFT code, 3 runs (66 to 174 atoms): 90 to 1,217 s each on 16 vCPUs (Intel Xeon).", "r²SCAN+rVV10 single point of a slab in our DFT code, 3 runs (66 to 174 atoms): 54 to 294 s each on 16 vCPUs (Intel Xeon).", "HSE06 band edges of LaSb₅O₁₂, at listed points and over the zone, in our DFT code (18 atoms): 48 s on 16 vCPUs (Intel Xeon).", "HSE06 band edges of GeTe, at listed points and over the zone, in our DFT code (2 atoms): 11 s on 16 vCPUs (AMD EPYC).", "HSE06 band edges of GeTe over the zone, without and with spin–orbit coupling, each started from r²SCAN, in our DFT code (2 atoms): 110 s on 16 vCPUs (Intel Xeon)."]}